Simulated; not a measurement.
{"series": "Adsorption of trimethylsilyl compounds, Me3SiX, on amorphous Si₂N₂O with 1.7 NH₂, 3.4 OH and 3.4 NH per nm²", "what_changes": "the group X", "about": "These values are gathered from the members' own records, and the series may have further members that aren't given here. A pair of members is compared in the methods that have both. The methods disagree on it if two put it in opposite orders, each by more than any stated margin, and it's otherwise too close to tell if one is within that margin. Signs are counted likewise. A percentage is null where the mean size is within the margin. Agreement between methods doesn't show that they're right.", "quantities": [{"quantity": "adsorption energy, in eV", "methods_and_checks": ["Plane-wave PAW DFT, with one adsorbate in a periodic slab's cell. A learned potential proposed the poses, r²SCAN+rVV10 relaxed the best, and the other functionals took its lowest structure, which they relaxed again on metals and left as it was elsewhere, so another form may be lower in them. Each value is for the lowest structure found in which the adsorbate stays whole, counted from the clean slab and the free adsorbate, and is negative for binding. A member that reacted in every start, or in effect in its lowest structure, is missing. Reactions weren't searched for and no barrier was calculated, so a member with no remark on a lower product may be only metastable too. Members can also differ in their cell, as each one's coverage shows, and unlike surfaces in their slab's thickness and in how fully they're ended."], "members": [{"member": "SiMe3Cl", "note": "0.8 per nm²; hydrogen-bonded; counted from a metastable form of the clean slab; its class is unchecked against measurements", "r²SCAN+rVV10": -0.58, "rev-vdW-DF2": -0.54, "RPBE-D3": -0.59, "HSE06-D3": -0.68, "ωB97M-V": -0.62}, {"member": "SiMe3(OMe)", "note": "0.8 per nm²; hydrogen-bonded; counted from a metastable form of the clean slab; its class is unchecked against measurements", "r²SCAN+rVV10": -0.79, "rev-vdW-DF2": -0.73, "RPBE-D3": -0.76, "HSE06-D3": -0.85, "ωB97M-V": -0.81}, {"member": "SiMe3(OEt)", "note": "0.8 per nm²; hydrogen-bonded; counted from a metastable form of the clean slab; its class is unchecked against measurements", "r²SCAN+rVV10": -0.82, "rev-vdW-DF2": -0.76, "RPBE-D3": -0.81, "HSE06-D3": -0.89, "ωB97M-V": -0.86}, {"member": "SiMe3(NMe2)", "note": "0.8 per nm²; hydrogen-bonded; counted from a metastable form of the clean slab; its class is unchecked against measurements", "r²SCAN+rVV10": -0.81, "rev-vdW-DF2": -0.72, "RPBE-D3": -0.8, "HSE06-D3": -0.86, "ωB97M-V": -0.83}, {"member": "SiMe3(NEt2)", "note": "0.8 per nm²; hydrogen-bonded; counted from a metastable form of the clean slab; its class is unchecked against measurements", "r²SCAN+rVV10": -0.83, "rev-vdW-DF2": -0.72, "RPBE-D3": -0.8, "HSE06-D3": -0.89, "ωB97M-V": -0.85}, {"member": "SiMe3(NC4H8)", "note": "0.8 per nm²; hydrogen-bonded; counted from a metastable form of the clean slab; its class is unchecked against measurements", "r²SCAN+rVV10": -0.9, "rev-vdW-DF2": -0.86, "RPBE-D3": -0.94, "HSE06-D3": -1.0, "ωB97M-V": -0.96}, {"member": "SiMe3(NHSiMe3)", "note": "0.8 per nm²; hydrogen-bonded; counted from a metastable form of the clean slab; its class is unchecked against measurements", "r²SCAN+rVV10": -0.87, "rev-vdW-DF2": -0.79, "RPBE-D3": -0.9, "HSE06-D3": -1.01, "ωB97M-V": -0.92}], "agreement": {"margin": 0.05, "all methods": {"on_each_member's_sign": {"agree": 7, "disagree": 0}, "on_each_pair's_order": {"agree": 12, "disagree": 0, "too_close_to_tell": 9}}, "rev-vdW-DF2 against r²SCAN+rVV10": {"on_each_member's_sign": {"agree": 7, "disagree": 0}, "on_each_pair's_order": {"agree": 12, "disagree": 0, "too_close_to_tell": 9}, "mean_difference": 0.0686, "mean_absolute_difference_as_percent_of_the_mean_size": 8.6, "mean_absolute_difference_in_changes_between_members_as_percent_of_their_mean_size": 28.9}, "RPBE-D3 against r²SCAN+rVV10": {"on_each_member's_sign": {"agree": 7, "disagree": 0}, "on_each_pair's_order": {"agree": 12, "disagree": 0, "too_close_to_tell": 9}, "mean_difference": 0.0, "mean_absolute_difference_as_percent_of_the_mean_size": 2.9, "mean_absolute_difference_in_changes_between_members_as_percent_of_their_mean_size": 30.7}, "HSE06-D3 against r²SCAN+rVV10": {"on_each_member's_sign": {"agree": 7, "disagree": 0}, "on_each_pair's_order": {"agree": 12, "disagree": 0, "too_close_to_tell": 9}, "mean_difference": -0.0829, "mean_absolute_difference_as_percent_of_the_mean_size": 10.4, "mean_absolute_difference_in_changes_between_members_as_percent_of_their_mean_size": 34.2}, "ωB97M-V against r²SCAN+rVV10": {"on_each_member's_sign": {"agree": 7, "disagree": 0}, "on_each_pair's_order": {"agree": 12, "disagree": 0, "too_close_to_tell": 9}, "mean_difference": -0.0357, "mean_absolute_difference_as_percent_of_the_mean_size": 4.5, "mean_absolute_difference_in_changes_between_members_as_percent_of_their_mean_size": 17.5}}}]}